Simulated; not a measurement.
{"film": "amorphous In–Ga–Zn oxide (In:Ga:Zn = 1:3:6)", "defect": "one H in an oxygen vacancy", "series": "Single H atoms in oxygen vacancies in amorphous In–Ga–Zn oxide (In:Ga:Zn = 1:3:6), from site to site", "method": "Plane-wave PAW DFT in our DFT code, at the one k-point (¼, ¼, ¼) and at the film's own fixed lattice. r²SCAN found the structures, with the middle of a smooth cutoff at 330 eV in the searches and then at 540 eV. HSE06, DD-PBE0 and HISS are single points at those structures, at 510 eV. DD-PBE0 has 1/ε∞ = 0.288 of exact exchange, by the film's calculated ε∞, and HISS is a double range-separated hybrid. An even number of electrons was relaxed without spin, and then tested for a lower magnetic state in r²SCAN, but in the hybrids only at saddles with a narrow gap. \"HSE06, relaxed\" is no single point, but has each structure converged again in HSE06. At each charge DFT relaxed starting structures about the site, and for a full shell that stayed there a learned potential proposed more. The lowest form at the site was taken, which needn't be the lowest in the cell. Where hops were searched, it then settled, step by step, into any lower minimum that it reaches with its electrons kept, either over less than 0.2 eV or, if that minimum is no hop away, by a way no higher than its lowest hop. Values are for the settled form unless they say otherwise. Only forms with the H on metal were searched, and a hydroxyl beside trapped electrons may lie lower. Further electrons count as the defect's if a metal within 4.2 Å of the H has a good share of them, so their trap may be a new bond beside it. Some starts at −1 moved metals or an O by 1 to 3 Å to make room for one, and how fast such a form arises is unknown. The learned potential followed up only the first round of those starts, and only where that gave a new or lower form. A hop moves an O or H by over 1.5 Å to another site, or changes what an H is bonded to. It keeps any trapped electrons at every minimum and saddle on its way, and in r²SCAN has a barrier back of at least 0.15 eV. Its barrier is r²SCAN's highest saddle over the start, with no zero-point energy or correction for images. Where it has several, those within 0.1 eV of that one were tested too, and some lower ones, as where its prefactor is large. Its rate adds the waiting time over any of them that lengthens the wait by a quarter or more in some method. An untested one may still be the slowest. A rate is along that one way, and counts no time in any minimum but the start. A hop's end may fall further. A single hop may be undone, so these aren't the activation energies of diffusion. Climbing-image nudged elastic bands (NEBs) ran towards the likeliest neighbouring minima. A saddle was sought at each hump, and any that converged was relaxed down both sides, until saddles, or NEBs with no hump, joined the two ends, or a few rounds had run. The lowest hops found are given, with each sort of end in turn. Rates are from harmonic transition-state theory with quantum modes and no thermal expansion, times Skodje and Truhlar's tunnelling factor for a parabolic barrier. A prefactor is one saddle's rate divided by exp(−barrier/kT), so it includes the zero-point energy, which the barrier leaves out. Every method's rate has r²SCAN's prefactor, in which any other mode within 15 cm⁻¹ of zero counts as 15. The modes are the whole cell's, at the lower cutoff. Structures and charges are r²SCAN's. In, Ga and Zn count as bonded to O within 2.65, 2.35 and 2.5 Å, and to H within 2.45, 2.2 and 2.25. A bond to O is broken or made if it passes that by 0.15 Å on both sides. Coordinates are in Å from the O, the vacant site, the H or the middle of two H.", "film's_making": "The film is modelled by 8 cubic, periodic and stoichiometric cells of 154 atoms, with no surface and no hydrogen of their own. A learned potential cooled each from a melt, at 10 K/ps from 1,900 to 700 K, at no pressure. r²SCAN relaxed the cells to zero pressure, though a cube keeps a shear stress of about 1 GPa, and aged them: it put a vacancy (neutral, and +2) or a proton at each O, or a hydride beside each metal atom, relaxed, undid that and relaxed again, and kept any form that was over 0.04 eV lower with no O–O or metal–metal bond. A wider search can still find lower ones. A sputtered or ALD film isn't made so, and its structure may differ.", "known_errors": "At 34 sites r²SCAN's search was repeated with twice the effort and another seed. Of their 50 lowest barriers, 37 stayed within 0.05 eV. The rest moved by a median of 24%, and three several-fold, mostly as the defect began in another form. At the full cutoff and with opposite finite differences, 12 hops' r²SCAN prefactors moved by 0.08 of a decade (root mean square; 20%), but the harmonic approximation itself wasn't tested. Converged again in cells eight times as large, in r²SCAN at the lower cutoff, 61 barriers moved by 0.10 eV (root mean square; 12% of their mean), and most where the defect rearranges the film widely. Nine more had saddles whose filled level lay over r²SCAN's conduction edge or within 0.3 eV of it, and at least four of those ionised. Even with their electrons kept at the defect, the nine fell by 25% on average (17% in HSE06 at those structures), and two by over 75%. At the same structures, 31 r²SCAN barriers differed in VASP by 0.05 eV (root mean square; 6%). Against the RPA at the same structures, 36 barriers of defects with H were on average 12% lower in r²SCAN, and 7 to 8% in HSE06 and DD-PBE0, while HISS's scattered by 12%. For 24 of bare vacancies, the root mean square difference was 5% in HSE06 and DD-PBE0, 10% in r²SCAN and 14% in HISS.", "lab_check": "We found no measured barrier or rate that is known to be this defect's, so these values are unchecked. Models of films' anneals and transistors' drift that were built on like calculations have missed their tests against measurements.", "cell": {"atoms": "In7 Ga21 Zn42 O84", "side_Å": 12.36, "film's_density_g/cm³": 5.44}, "site": "cell 5, site 132 (InGaZn2), an O that was chosen at random, apart from its cell's others", "charges": [{"charge": "+1", "start": {"vacant_O_site_in_the_perfect_film": {"its_metals_(and_how_many_O_each_has)": "Zn at 1.92 Å (4 O), Zn at 1.97 Å (4 O), Ga at 2.03 Å (5 O), In at 2.23 Å (6 O)", "Bader_charge_e": -1.3, "electron's_potential_energy_over_the_mean_at_O_eV": -0.2}, "hydrogen_is": "H on metal", "hydrogen": [{"nearest_O_Å": 2.759, "its_metals": "Zn at 1.65 Å (3 O), Zn at 1.68 Å (3 O)", "Bader_charge_e": -0.44}]}, "search": "36 relaxations at neighbouring places, 22 NEBs and 33 saddles", "hops": [{"hop": "from H on metal to a hydroxyl", "saddles_on_the_way": 2, "H_moves_Å": [3.07], "film's_change": {"furthest_move": "Zn by 1.22 Å", "move_over_0.5_Å": "2 Zn and 1 O", "bonds_broken": "1 In–O and 2 Zn–O", "bonds_made": "3 Zn–O"}, "saddle": {"its_unstable_mode_moves_most": "H", "hydrogen": [{"nearest_O_Å": 1.347, "next_O_Å": 2.82, "between_those_O_Å": 3.25, "nearest_O's_metals": "Ga at 1.94 Å (4 O), Zn at 2.08 Å (4 O), In at 2.17 Å (5 O)", "its_metals": "Zn at 1.88 Å (3 O), Zn at 2.03 Å (3 O)", "Bader_charge_e": 0.07}], "atoms_within_3.5_Å_of_the_moving_H_xyz": "H 0.00 0.00 0.00; O 0.46 1.22 -0.35; Zn -0.36 -1.67 -0.78; Zn -1.27 -0.58 1.47; In -1.11 1.36 -1.83; Zn 0.24 2.06 1.54; O 0.08 -1.11 -2.59; O 2.82 0.06 0.75; O 1.35 -1.55 2.15; Ga 2.41 -1.70 0.46; O -1.20 1.21 2.52; Ga 1.69 2.32 -1.36; O 1.39 -2.93 -0.57; O -1.82 2.78 -0.40; O -2.81 0.19 -1.97", "imaginary_wavenumber_cm⁻¹": 1304}, "end": {"hydrogen_is": "a hydroxyl", "hydrogen": [{"nearest_O_Å": 1.053, "next_O_Å": 1.45, "between_those_O_Å": 2.48, "nearest_O's_metals": "Ga at 1.91 Å (4 O), Zn at 2.14 Å (4 O), In at 2.30 Å (5 O)", "Bader_charge_e": 0.64}], "trapped_electrons": {"of_the_highest_filled_level": "Zn with 3 O has 20% (and gains 0.58 e), Zn with 3 O has 19% (and gains 0.45 e)", "closest_of_those_metals": "Zn–Zn at 2.57 Å, against 3.29 in the perfect film"}}, "end_over_the_start_eV": {"r²SCAN": -0.22, "HSE06": -0.26, "DD-PBE0": -0.21, "HISS": -0.08, "HSE06, relaxed": -0.25}, "barrier_eV": {"r²SCAN": 1.09, "HSE06": 1.13, "DD-PBE0": 1.18, "HISS": 1.37, "HSE06, relaxed": 1.13}, "barrier's_range_across_methods": {"eV": 0.27, "percent_of_their_mean": 23}, "repeats": [{"method": "Exact exchange with RPA correlation in our DFT code, on r²SCAN's orbitals, with a screening cutoff of 200 eV and at the same k-point and structures. The program warns of so coarse a mesh, but in one InGaZnO₄ cell a 2×2×2 one moved a level and two barriers by under 0.01 eV (about 1% of a barrier).", "barrier_eV": 1.31}], "zero-point_change_eV": -0.08, "rates": {"100 °C": {"prefactor_THz": 310.0, "log10_of_the_rate_per_second": {"r²SCAN": -0.3, "HSE06": -0.7, "DD-PBE0": -1.5, "HISS": -4.0, "HSE06, relaxed": -0.7}, "range_in_decades": 3.7, "H's_rate_over_D's": 4.3}, "250 °C": {"prefactor_THz": 89.0, "log10_of_the_rate_per_second": {"r²SCAN": 3.4, "HSE06": 3.1, "DD-PBE0": 2.5, "HISS": 0.8, "HSE06, relaxed": 3.1}, "range_in_decades": 2.6, "H's_rate_over_D's": 2.3}, "400 °C": {"prefactor_THz": 56.0, "log10_of_the_rate_per_second": {"r²SCAN": 5.6, "HSE06": 5.3, "DD-PBE0": 4.9, "HISS": 3.5, "HSE06, relaxed": 5.3}, "range_in_decades": 2.0, "H's_rate_over_D's": 1.9}}}, {"hop": "from H on metal to a hydroxyl", "saddles_on_the_way": 2, "H_moves_Å": [1.91], "film's_change": {"furthest_move": "Zn by 1.25 Å", "move_over_0.5_Å": "1 Zn and 1 O", "bonds_broken": "1 In–O and 1 Zn–O", "bonds_made": "1 Ga–O and 1 Zn–O"}, "saddle": {"its_unstable_mode_moves_most": "H", "hydrogen": [{"nearest_O_Å": 1.374, "next_O_Å": 2.63, "between_those_O_Å": 2.78, "nearest_O's_metals": "Ga at 1.89 Å (4 O), Ga at 2.00 Å (5 O), Ga at 2.09 Å (5 O)", "its_metals": "Zn at 1.78 Å (3 O), Zn at 1.89 Å (3 O)", "Bader_charge_e": 0.04}], "atoms_within_3.5_Å_of_the_moving_H_xyz": "H 0.00 0.00 0.00; O 1.01 -0.30 0.88; Zn -1.61 0.58 0.48; Zn -0.49 -0.53 -1.74; Ga 0.01 -1.52 1.92; Ga 2.36 -0.47 -0.71; O -1.45 -0.45 2.15; O 1.27 -1.74 -1.65; Ga 2.02 1.25 1.62; O 0.56 2.54 -1.47; O -1.19 2.36 1.41; O 2.79 1.23 -0.18; O -0.39 -2.97 0.88; Zn 0.21 3.25 0.35; O -1.48 -2.23 -2.04", "imaginary_wavenumber_cm⁻¹": 1180}, "end": {"hydrogen_is": "a hydroxyl", "hydrogen": [{"nearest_O_Å": 0.995, "next_O_Å": 2.52, "between_those_O_Å": 2.76, "nearest_O's_metals": "Ga at 1.94 Å (4 O), Ga at 2.05 Å (5 O), Ga at 2.24 Å (5 O)", "Bader_charge_e": 0.5}], "trapped_electrons": {"of_the_highest_filled_level": "Zn with 3 O has 18% (and gains 0.51 e), Zn with 3 O has 18% (and gains 0.57 e)", "closest_of_those_metals": "Zn–Zn at 2.61 Å, against 3.29 in the perfect film"}}, "end_over_the_start_eV": {"r²SCAN": 0.8, "HSE06": 0.8, "DD-PBE0": 0.85, "HISS": 1.0, "HSE06, relaxed": 0.79}, "barrier_eV": {"r²SCAN": 1.24, "HSE06": 1.36, "DD-PBE0": 1.43, "HISS": 1.62, "HSE06, relaxed": 1.35}, "barrier's_range_across_methods": {"eV": 0.38, "percent_of_their_mean": 27}, "zero-point_change_eV": -0.06, "rates": {"100 °C": {"prefactor_THz": 260.0, "log10_of_the_rate_per_second": {"r²SCAN": -2.4, "HSE06": -3.9, "DD-PBE0": -4.9, "HISS": -7.5, "HSE06, relaxed": -3.8}, "range_in_decades": 5.1, "H's_rate_over_D's": 3.0}, "250 °C": {"prefactor_THz": 110.0, "log10_of_the_rate_per_second": {"r²SCAN": 2.0, "HSE06": 0.9, "DD-PBE0": 0.3, "HISS": -1.6, "HSE06, relaxed": 1.0}, "range_in_decades": 3.7, "H's_rate_over_D's": 2.0}, "400 °C": {"prefactor_THz": 76.0, "log10_of_the_rate_per_second": {"r²SCAN": 4.6, "HSE06": 3.7, "DD-PBE0": 3.2, "HISS": 1.7, "HSE06, relaxed": 3.8}, "range_in_decades": 2.8, "H's_rate_over_D's": 1.7}}}, {"hop": "H moves among the metals", "saddles_on_the_way": 2, "H_moves_Å": [4.04], "film's_change": {"furthest_move": "O by 2.06 Å", "move_over_0.5_Å": "4 O and 2 Zn", "bonds_broken": "2 Zn–O", "bonds_made": "1 Ga–O and 3 Zn–O"}, "saddle": {"its_unstable_mode_moves_most": "H", "hydrogen": [{"nearest_O_Å": 2.326, "its_metals": "Zn at 1.69 Å (3 O), Zn at 1.95 Å (4 O)", "Bader_charge_e": -0.41}], "atoms_within_3.5_Å_of_the_moving_H_xyz": "H 0.00 0.00 0.00; Zn 1.46 -0.52 0.66; Zn -1.89 0.22 -0.42; O -1.07 2.04 0.30; Zn -0.09 -2.33 -0.75; O 0.47 -2.14 1.20; O 2.60 0.33 -0.60; O -1.90 -1.66 -1.07; O -2.31 -0.12 1.60; Zn -1.11 -1.51 2.20; In 0.80 2.93 0.41; Ga -1.91 1.65 1.93; O 1.29 -2.11 -2.11; O 0.88 2.72 -1.65; Ga 2.72 -1.02 -1.84", "imaginary_wavenumber_cm⁻¹": 218}, "end": {"hydrogen_is": "H on metal", "hydrogen": [{"nearest_O_Å": 2.578, "its_metals": "Zn at 1.63 Å (3 O), Zn at 1.97 Å (3 O)", "Bader_charge_e": -0.42}]}, "end_over_the_start_eV": {"r²SCAN": -0.05, "HSE06": -0.01, "DD-PBE0": -0.02, "HISS": -0.04}, "barrier_eV": {"r²SCAN": 2.38, "HSE06": 2.48, "DD-PBE0": 2.52, "HISS": 2.72, "HSE06, relaxed": 2.48}, "barrier's_range_across_methods": {"eV": 0.34, "percent_of_their_mean": 14}, "zero-point_change_eV": -0.04, "rates": {"100 °C": {"prefactor_THz": 150.0, "log10_of_the_rate_per_second": {"r²SCAN": -18.0, "HSE06": -19.3, "DD-PBE0": -19.9, "HISS": -22.6, "HSE06, relaxed": -19.3}, "range_in_decades": 4.6, "H's_rate_over_D's": 1.4}, "250 °C": {"prefactor_THz": 120.0, "log10_of_the_rate_per_second": {"r²SCAN": -8.8, "HSE06": -9.8, "DD-PBE0": -10.2, "HISS": -12.1, "HSE06, relaxed": -9.8}, "range_in_decades": 3.3, "H's_rate_over_D's": 1.3}, "400 °C": {"prefactor_THz": 110.0, "log10_of_the_rate_per_second": {"r²SCAN": -3.8, "HSE06": -4.5, "DD-PBE0": -4.8, "HISS": -6.3, "HSE06, relaxed": -4.5}, "range_in_decades": 2.6, "H's_rate_over_D's": 1.3}}, "notes": ["At the end, relaxing in HSE06 led to another structure, with a move of 1.3 Å, so that has no value."]}]}], "note_on_the_runs": "A run of rough relaxations has up to four, with the time of all and the steps of the longest.", "run_times": ["rough r²SCAN relaxations of a search, in our DFT code, 9 runs (154 atoms): 271 to 533 s each on 8 vCPUs (AMD EPYC).", "rough r²SCAN bands, with their saddles and descents, in our DFT code, 22 runs (154 atoms): 343 to 2,004 s each on 8 vCPUs (AMD EPYC).", "r²SCAN saddle search and single point, in our DFT code, 3 runs (154 atoms): 252 to 328 s each on 8 vCPUs (AMD EPYC, Intel Xeon).", "single points in HSE06, DD-PBE0, HISS, with the search for lower states, in our DFT code, 6 runs (154 atoms): 34 to 47 s each on one H200.", "HSE06 saddle search and single point, in our DFT code, 3 runs (154 atoms): 22 to 29 s each on one H200.", "r²SCAN relaxation and single point, in our DFT code, 3 runs (154 atoms): 198 to 249 s each on 8 vCPUs (AMD EPYC).", "HSE06 relaxation and single point, in our DFT code, 3 runs (154 atoms): 19 to 22 s each on one H200.", "the whole cell's rough r²SCAN force constants, by finite differences, in our DFT code, 4 runs (154 atoms): 127 to 144 s each on one H200.", "single point with r²SCAN, then the RPA, in our DFT code, 2 runs (154 atoms): 67 to 72 s each on one H200."]}